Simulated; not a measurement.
{"series": "Adsorption of the compounds MCl3 on hydroxylated monoclinic ZrO₂(-111), with 4.5 bridging OH per nm², beyond DFT", "what_changes": "the central atom M", "about": "These values are gathered from the members' own records, and the series may have further members that aren't given here. A pair of members is compared in the methods that have both. The methods disagree on it if two put it in opposite orders, each by more than any stated margin, and it's otherwise too close to tell if one is within that margin. Signs are counted likewise. A percentage is null where the mean size is within the margin. Agreement between methods doesn't show that they're right.", "quantities": [{"quantity": "adsorption energy, in eV", "methods_and_checks": ["Plane-wave PAW DFT, with one adsorbate in a periodic slab's cell. A learned potential proposed the poses, r²SCAN+rVV10 relaxed the best, and the other functionals took its lowest structure, which they relaxed again on metals and left as it was elsewhere, so another form may be lower in them. Each value is for the lowest structure found in which the adsorbate stays whole, counted from the clean slab and the free adsorbate, and is negative for binding. A member that reacted in every start, or in effect in its lowest structure, is missing. Reactions weren't searched for and no barrier was calculated, so a member with no remark on a lower product may be only metastable too. Members can also differ in their cell, as each one's coverage shows, and unlike surfaces in their slab's thickness and in how fully they're ended. The methods beyond DFT are single points on r²SCAN+rVV10's structures. The RPA takes the whole slab and PBEsol's orbitals, and rSE adds renormalised single excitations. A CCSD(T)-corrected value is RPA+rSE's on the slab, or failing that r²SCAN+rVV10's, plus CCSD(T)'s difference from it on a capped cluster."], "members": [{"member": "BCl3", "note": "0.8 per nm²; B bonded to the surface's O at 1.40 Å, hydrogen-bonded, with 1 Zr–O bond of the slab opened; in r²SCAN+rVV10 its class is unchecked against measurements; in RPA+rSE its class is unchecked against measurements", "RPA+rSE": -2.47, "RPA": -2.38, "r²SCAN+rVV10": -2.67, "rev-vdW-DF2": -2.3, "RPBE-D3": -2.0, "HSE06-D3": -2.87, "ωB97M-V": -2.8}, {"member": "AlCl3", "note": "0.8 per nm²; Cl bonded to the surface's Zr at 2.70 Å, hydrogen-bonded, with 1 Zr–O bond of the slab opened; counted from the monomer, though its vapour can be largely dimers; in r²SCAN+rVV10 its class is unchecked against measurements; in RPA+rSE its class is unchecked against measurements", "RPA+rSE": -3.42, "RPA": -3.46, "r²SCAN+rVV10": -3.71, "rev-vdW-DF2": -3.27, "RPBE-D3": -3.01, "HSE06-D3": -4.07, "ωB97M-V": -3.81}], "agreement": {"margin": 0.05, "all methods": {"on_each_member's_sign": {"agree": 2, "disagree": 0}, "on_each_pair's_order": {"agree": 1, "disagree": 0}}, "RPA against RPA+rSE": {"on_each_member's_sign": {"agree": 2, "disagree": 0}, "on_each_pair's_order": {"agree": 1, "disagree": 0}, "mean_difference": 0.025, "mean_absolute_difference_as_percent_of_the_mean_size": 2.2, "mean_absolute_difference_in_changes_between_members_as_percent_of_their_mean_size": 13.7}, "r²SCAN+rVV10 against RPA+rSE": {"on_each_member's_sign": {"agree": 2, "disagree": 0}, "on_each_pair's_order": {"agree": 1, "disagree": 0}, "mean_difference": -0.245, "mean_absolute_difference_as_percent_of_the_mean_size": 8.3, "mean_absolute_difference_in_changes_between_members_as_percent_of_their_mean_size": 9.5}, "rev-vdW-DF2 against RPA+rSE": {"on_each_member's_sign": {"agree": 2, "disagree": 0}, "on_each_pair's_order": {"agree": 1, "disagree": 0}, "mean_difference": 0.16, "mean_absolute_difference_as_percent_of_the_mean_size": 5.4, "mean_absolute_difference_in_changes_between_members_as_percent_of_their_mean_size": 2.1}, "RPBE-D3 against RPA+rSE": {"on_each_member's_sign": {"agree": 2, "disagree": 0}, "on_each_pair's_order": {"agree": 1, "disagree": 0}, "mean_difference": 0.44, "mean_absolute_difference_as_percent_of_the_mean_size": 14.9, "mean_absolute_difference_in_changes_between_members_as_percent_of_their_mean_size": 6.3}, "HSE06-D3 against RPA+rSE": {"on_each_member's_sign": {"agree": 2, "disagree": 0}, "on_each_pair's_order": {"agree": 1, "disagree": 0}, "mean_difference": -0.525, "mean_absolute_difference_as_percent_of_the_mean_size": 17.8, "mean_absolute_difference_in_changes_between_members_as_percent_of_their_mean_size": 26.3}, "ωB97M-V against RPA+rSE": {"on_each_member's_sign": {"agree": 2, "disagree": 0}, "on_each_pair's_order": {"agree": 1, "disagree": 0}, "mean_difference": -0.36, "mean_absolute_difference_as_percent_of_the_mean_size": 12.2, "mean_absolute_difference_in_changes_between_members_as_percent_of_their_mean_size": 6.3}}}]}